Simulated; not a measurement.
{"series": "Ordered monolayers: R–SH → RS* + ½ H₂; bare Au(111); 2.29 molecules per nm²", "what_changes": "the tail", "about": "These values are gathered from the members' own records, and the series may have further members that aren't given here. A pair of members is compared in the methods that have both. The methods disagree on it if two put it in opposite orders, each by more than any stated margin, and it's otherwise too close to tell if one is within that margin. Signs are counted likewise. A percentage is null where the mean size is within the margin. Agreement between methods doesn't show that they're right.", "quantities": [{"quantity": "the energy of the equation, per molecule, in eV", "methods_and_checks": ["Plane-wave PAW DFT in VASP 6.6.1, at 0 K with no vibrations. rev-vdW-DF2 relaxed the structures, and r²SCAN+rVV10, optB88-vdW and BEEF-vdW are single points on those. These calculations missed our marks against measured monolayers, as their changes of work function are off by 69 to 87%, mostly too negative, and their energies are unchecked. A second, harder search of 55 random layers found a packing over 0.1 eV lower for 3 of them, by up to 0.3 eV (16%). It moved their changes of work function, which depend strongly on the packing, by about 0.14 eV (12%) on average, and by up to 1.6 eV."], "members": [{"member": "R = 1H,1H,2H,2H-perfluorohexyl", "rev-vdW-DF2": -1.07, "r²SCAN+rVV10": -1.29, "optB88-vdW": -1.28, "BEEF-vdW": -0.58}, {"member": "R = 1H,1H,2H,2H-perfluorodecyl", "rev-vdW-DF2": -1.28, "r²SCAN+rVV10": -1.61, "optB88-vdW": -1.7, "BEEF-vdW": -0.9}], "agreement": {"margin": 0.1, "all methods": {"on_each_member's_sign": {"agree": 2, "disagree": 0}, "on_each_pair's_order": {"agree": 1, "disagree": 0}}, "r²SCAN+rVV10 against rev-vdW-DF2": {"on_each_member's_sign": {"agree": 2, "disagree": 0}, "on_each_pair's_order": {"agree": 1, "disagree": 0}, "mean_difference": -0.275, "mean_absolute_difference_as_percent_of_the_mean_size": 23.4, "mean_absolute_difference_in_changes_between_members_as_percent_of_their_mean_size": 52.4}, "optB88-vdW against rev-vdW-DF2": {"on_each_member's_sign": {"agree": 2, "disagree": 0}, "on_each_pair's_order": {"agree": 1, "disagree": 0}, "mean_difference": -0.315, "mean_absolute_difference_as_percent_of_the_mean_size": 26.8, "mean_absolute_difference_in_changes_between_members_as_percent_of_their_mean_size": 100.0}, "BEEF-vdW against rev-vdW-DF2": {"on_each_member's_sign": {"agree": 2, "disagree": 0}, "on_each_pair's_order": {"agree": 1, "disagree": 0}, "mean_difference": 0.435, "mean_absolute_difference_as_percent_of_the_mean_size": 37.0, "mean_absolute_difference_in_changes_between_members_as_percent_of_their_mean_size": 52.4}}}, {"quantity": "the change of work function, in eV", "methods_and_checks": ["Plane-wave PAW DFT in VASP 6.6.1, at 0 K with no vibrations. rev-vdW-DF2 relaxed the structures, and r²SCAN+rVV10, optB88-vdW and BEEF-vdW are single points on those. These calculations missed our marks against measured monolayers, as their changes of work function are off by 69 to 87%, mostly too negative, and their energies are unchecked. A second, harder search of 55 random layers found a packing over 0.1 eV lower for 3 of them, by up to 0.3 eV (16%). It moved their changes of work function, which depend strongly on the packing, by about 0.14 eV (12%) on average, and by up to 1.6 eV."], "members": [{"member": "R = 1H,1H,2H,2H-perfluorohexyl", "rev-vdW-DF2": -0.25, "r²SCAN+rVV10": -0.19, "optB88-vdW": -0.23, "BEEF-vdW": -0.1}, {"member": "R = 1H,1H,2H,2H-perfluorodecyl", "rev-vdW-DF2": -0.21, "r²SCAN+rVV10": -0.15, "optB88-vdW": -0.19, "BEEF-vdW": -0.05}], "agreement": {"margin": 0.3, "all methods": {"on_each_member's_sign": {"agree": 0, "disagree": 0, "too_close_to_tell": 2}, "on_each_pair's_order": {"agree": 0, "disagree": 0, "too_close_to_tell": 1}}, "r²SCAN+rVV10 against rev-vdW-DF2": {"on_each_member's_sign": {"agree": 0, "disagree": 0, "too_close_to_tell": 2}, "on_each_pair's_order": {"agree": 0, "disagree": 0, "too_close_to_tell": 1}, "mean_difference": 0.06, "mean_absolute_difference_as_percent_of_the_mean_size": null, "mean_absolute_difference_in_changes_between_members_as_percent_of_their_mean_size": null}, "optB88-vdW against rev-vdW-DF2": {"on_each_member's_sign": {"agree": 0, "disagree": 0, "too_close_to_tell": 2}, "on_each_pair's_order": {"agree": 0, "disagree": 0, "too_close_to_tell": 1}, "mean_difference": 0.02, "mean_absolute_difference_as_percent_of_the_mean_size": null, "mean_absolute_difference_in_changes_between_members_as_percent_of_their_mean_size": null}, "BEEF-vdW against rev-vdW-DF2": {"on_each_member's_sign": {"agree": 0, "disagree": 0, "too_close_to_tell": 2}, "on_each_pair's_order": {"agree": 0, "disagree": 0, "too_close_to_tell": 1}, "mean_difference": 0.155, "mean_absolute_difference_as_percent_of_the_mean_size": null, "mean_absolute_difference_in_changes_between_members_as_percent_of_their_mean_size": null}}}]}